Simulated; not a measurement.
{"formula": "AuInF6", "space_group": "P4_12_12", "property": "effective masses", "method": {"name": "r²SCAN without spin–orbit coupling or phonons, as the bare bands' conductivity masses, averaged over each edge's carriers at 300 K", "program": "The DFT code and BoltzTraP2 26.3.1"}, "notes": ["A carrier's mass is the harmonic mean over directions.", "The distance to the next band is the least at one k-point, among the states within 0.1 eV of the edge.", "A density-of-states mass gives the effective density of states at 300 K, and can lie under the conductivity mass where a band isn't parabolic.", "Spin–orbit coupling on its heavy atoms can change the masses markedly.", "Spin–orbit coupling splits a degenerate valence top, and can make the holes' density-of-states mass lighter.", "Coordinates of k are in the reciprocal axes of the conventional cell.", "The remaining notes are on the crystal's structure and ground state.", "In our tests on compounds of Rh, Ir, Pd, Pt or Au with oxygen or a halogen, the gap in r²SCAN was typically 30 to 50% narrower than HSE06's, which may itself be too wide.", "With spin–orbit coupling a gap in r²SCAN is usually too narrow, so it needn't be nearer the real one than the gap without."], "caution": "Some of these results are doubtful; see the notes after them.", "structure": {"cell": {"a": 5.661, "c": 27.334}, "sites": [["Au", "8b", 0.0082, 0.1693, 0.1175], ["In", "8b", 0.1647, 0.6706, 0.4839], ["F", "4a", 0.149, 0.149, 0], ["F", "4a", 0.5783, 0.5783, 0], ["F", "8b", 0.0069, 0.5653, 0.6625], ["F", "8b", 0.0215, 0.1769, 0.8297], ["F", "8b", 0.0346, 0.8935, 0.0763], ["F", "8b", 0.0547, 0.6172, 0.9991], ["F", "8b", 0.1622, 0.3304, 0.3178]], "relaxed_in": "r²SCAN", "starting_structure": "a guess, made by putting other elements into another crystal's structure, and relaxing or resizing it with learned potentials"}, "values": {"electron_mass_mₑ": 32, "electron_masses_by_direction_mₑ": {"in the ab plane": 30, "along c": 37}, "electron_density_of_states_mass_mₑ": 24, "effective_density_of_conduction_states_at_300_K_per_cm3": 2.9e+21, "conduction_bottom_at": "near k = (0.43, 0, 0)", "distance_to_the_next_conduction_band_eV": 0.0, "hole_mass_mₑ": 12, "hole_masses_by_direction_mₑ": {"in the ab plane": 9.3, "along c": 35}, "hole_density_of_states_mass_mₑ": 13, "effective_density_of_valence_states_at_300_K_per_cm3": 1.1e+21, "valence_top_at": "M", "distance_to_the_next_valence_band_eV": 0.0}, "ground_state": {"method": "r²SCAN", "program": "dft", "energy_above_hull_meV_per_atom": 0, "magnetic_order": "none"}, "notes_on_the_results": {"notes": ["Two bands meet at the valence top, to within 5 meV.", "The remaining notes are on the crystal's structure and ground state.", "The ground state's band edges weren't searched for again with spin–orbit coupling, so its gap with that may be too wide."], "on_the_method": {"known_error": "We have no test on bands as narrow as its electrons' and holes', whose masses depend strongly on the functional, and whose real carriers often hop as small polarons."}}, "run_times": {"this_property": ["r²SCAN single point with band energies, 7 runs (64 atoms, 16 k-points): from 18 s (bands at 1 k-point) to 4.2 min (bands at 160 k-points) on 16 vCPUs (Intel Xeon), summing to 18 min.", "BoltzTraP2, band interpolation and Boltzmann transport (64 atoms, 32 bands, 61 irreducible k-points): 8 s on 4 vCPUs (Intel Xeon).", "Together these used 4.8 vCPU-hours."]}}